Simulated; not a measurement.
{"material": "C2/m As₂Te₃(100) on P-3m1 TiS₂(0001)", "family": "junctions of semiconductors and insulators", "design": {"substrate": "TiS2", "film": "As2Te3", "fit": 1}, "method": "One abrupt interface between two stoichiometric slabs in vacuum, at 0 K, with the film strained to the substrate. Indices are on the axes of each space group's standard setting. Each crystal was relaxed beforehand in r²SCAN+rVV10 in VASP. The learned potential PET-MAD ranked its faces and endings, and with D3 chose the arrangement, and but for magnetic metals and some other magnets set the film's thinning and inner displacements and each slab's far face, which DFT holds as they are. r²SCAN+rVV10 in our DFT code (PAW, 480 eV, dipole correction) relaxed up to 6 Å on each side of the interface, and the same atoms of each slab alone, for up to three pairs of endings. The values are those of the pair with the highest work of separation less the cost of its two cuts, which is the potential's less what the bare slabs gain in DFT. Band edges are those of the unstrained bulk crystals in HSE06, plus any spin–orbit shift from r²SCAN in VASP, lined up by the atoms' potentials in each slab's middle, and followed to the interface along any field there.", "check_against_measurements": {"summary": "The valence offsets were compared with published measurements on 103 pairs, whatever face was measured, and the conduction offsets on 40, many of them derived from measured gaps. They were 0.91 and 0.93 eV off (root mean square). Half of the valence offsets were within 0.38 eV, but 19 missed by over 1 eV, and the worst by 3.9 eV. Sorted afterwards, those with a face that is said to be made neutral by a partly filled plane, or with a warning of a field, did no better than predicting no change, and those with a gap of over 6 eV were about 1.2 eV off. The work and the dipole are unchecked. About a fifth of the library was added after this comparison: most of its magnets, ordered alloys and semimetals, every crystal of over 24 atoms, and those with Pr, Nd or a noble gas.", "properties": {"valence offset": {"bar": "missed, with a mean error in a change of 0.92 eV, against a bar of 0.35 and 1.76 for predicting no change", "least_change_taken_as_resolved": "0.95 eV"}, "conduction offset": {"bar": "missed, with a mean error in a change of 0.70 eV, against a bar of 0.35 and 1.42 for predicting no change", "least_change_taken_as_resolved": "0.95 eV"}}}, "known_limit": "Our DFT code often warns that a k-mesh, which is shifted off Γ, lacks the crystal's symmetry. For 107 bulk crystals with that warning, the HSE06 gaps were within 0.1 eV of VASP's. Its effect on the slabs is untested.", "warnings": ["Spin–orbit coupling may close or invert As₂Te₃'s gap, which these edges don't allow for, so they may be out by a few tenths of an eV.", "Nothing tests how far the two crystals would react in time, or whether this interface could be grown. Other faces, endings or oxygen contents can give very different values."], "substrate": {"formula": "TiS2", "space_group": "P-3m1", "lattice_lengths_A": [3.412, 3.412, 5.724], "face": "(0001)", "cells_in_the_ending": 1, "outer_planes_before_relaxing": "S, Ti at 1.4 Å, S at 2.8 Å", "on_the_relaxed_bare_face": "each element's outermost atom lies at a depth of 0.0 Å for S and 1.4 Å for Ti", "hse06_gap_eV": 0.61, "r2scan_rvv10_gap_without_spin_orbit_coupling_eV": 0.12, "spin_orbit_coupling_included": false, "bare_ionisation_energy_eV": 6.28, "bare_electron_affinity_eV": 5.67}, "film": {"formula": "As2Te3", "space_group": "C2/m", "lattice_lengths_A": [14.653, 4.022, 10.022], "face": "(100)", "cells_in_the_ending": 1, "outer_planes_before_relaxing": "Te, AsTe at 1.3 Å, AsTe at 2.6 Å", "on_the_relaxed_bare_face": "each element's outermost atom lies at a depth of 0.0 Å for Te and 1.2 Å for As", "note": "The lattice lengths are the unstrained crystal's, and the bare levels the strained film's.", "hse06_gap_eV": 0.67, "r2scan_rvv10_gap_without_spin_orbit_coupling_eV": 0.57, "spin_orbit_coupling_included": true, "bare_ionisation_energy_eV": 4.83, "bare_electron_affinity_eV": 4.17}, "fit": "3 cells of As₂Te₃(100) on 12 of TiS₂(0001), with [001] along [1-210], in 121.0 Å² and 264 atoms; the film is strained by +2.1% and −2.0% in the plane and +0.4% along its normal", "values": {"valence_offset_eV": 0.15, "conduction_offset_eV": 0.2, "work_of_separation_J_per_m2": 0.23, "shortest_distance_across_A": 3.19, "interface_dipole_eV": -1.3, "alignment": "between types I and II, as the two valence edges are nearly level"}, "standard_errors": {}, "definitions": {"valence_offset_eV": "The film's valence edge less the substrate's.", "conduction_offset_eV": "The film's conduction edge less the substrate's.", "work_of_separation_J_per_m2": "The energy to part the interface into two relaxed slabs, with the film still strained.", "shortest_distance_across_A": "The shortest distance between an atom of the substrate and one of the film.", "interface_dipole_eV": "How far joining raises the film's levels against the substrate's, from where a common vacuum level puts them."}, "search": ["the learned potential PET-MAD, with D3's dispersion, relaxed 32 placings, and has a work of separation of 0.30 J/m² for this one", "TiS₂ ends, before relaxing and in one cell of its face, in S, Ti at 1.4 Å, S at 2.8 Å", "As₂Te₃ ends, before relaxing and in one cell of its face, in Te, AsTe at 1.3 Å, AsTe at 2.6 Å"], "other_endings": [], "bonding": "shortest distance across 3.19 Å (Te–S, the film's atom first); contacts within 1.17 times their covalent radii and 0.7 Å of both atoms' shortest: none", "structure": {"cell_A": [[-5.118, -8.865, 0.0], [10.237, -5.91, 0.0], [0.0, 0.0, 64.8]], "symbols": "S Ti S S Ti S S Ti S S Ti S S Ti S S Ti S S Ti S S Ti S S Ti S S Ti S S Ti S S Ti S S Ti S S Ti S S Ti S S Ti S S Ti S S Ti S S Ti S S Ti S S Ti S S Ti S S Ti S S Ti S S Ti S S Ti S S Ti S S Ti S S Ti S S Ti S S Ti S S Ti S S Ti S S Ti S S Ti S S Ti S S Ti S S Ti S S Ti S S Ti S S Ti S S Ti S S Ti S S Ti S S Ti S S Ti S S Ti S S Ti S Te As Te As Te Te As Te As Te Te As Te As Te Te As Te As Te Te As Te As Te Te As Te As Te Te As Te As Te Te As Te As Te Te As Te As Te Te As Te As Te Te As Te As Te Te As Te As Te Te As Te As Te Te As Te As Te Te As Te As Te Te As Te As Te Te As Te As Te Te As Te As Te Te As Te As Te Te As Te As Te Te As Te As Te Te As Te As Te Te As Te As Te Te As Te As Te", "substrate_atoms": 144, "positions_from_the_learned_potential_A": [[-0.0, -7.89, 6.83], [-1.71, -8.88, 8.24], [-1.71, -6.9, 9.64], [0.0, -7.88, 12.55], [-1.71, -8.87, 13.96], [-1.71, -6.9, 15.37], [0.0, -7.88, 18.28], [-1.71, -8.87, 19.68], [-1.71, -6.9, 21.09], [-0.02, -7.89, 24.01], [-1.69, -8.88, 25.47], [-1.69, -6.87, 26.86], [-1.71, -4.93, 6.83], [-3.42, -5.92, 8.24], [6.82, -9.85, 9.64], [-1.71, -4.93, 12.55], [-3.41, -5.91, 13.96], [6.82, -9.85, 15.37], [-1.71, -4.93, 18.28], [-3.41, -5.91, 19.68], [6.82, -9.85, 21.09], [-1.71, -4.92, 24.0], [-3.41, -5.93, 25.41], [6.78, -9.82, 26.76], [5.12, -10.84, 6.83], [3.41, -11.83, 8.24], [3.41, -9.85, 9.64], [5.12, -10.84, 12.55], [3.41, -11.82, 13.96], [3.41, -9.85, 15.37], [5.12, -10.84, 18.28], [3.41, -11.82, 19.68], [3.41, -9.85, 21.09], [5.12, -10.86, 23.99], [3.43, -11.83, 25.42], [3.42, -9.84, 26.79], [3.41, -7.89, 6.83], [1.7, -8.88, 8.24], [1.7, -6.9, 9.64], [3.41, -7.88, 12.55], [1.71, -8.87, 13.96], [1.71, -6.9, 15.37], [3.41, -7.88, 18.28], [1.71, -8.87, 19.68], [1.71, -6.9, 21.09], [3.4, -7.87, 23.95], [1.7, -8.89, 25.35], [1.74, -6.92, 26.74], [1.7, -4.93, 6.83], [-0.0, -5.92, 8.24], [-0.0, -3.94, 9.64], [1.71, -4.93, 12.55], [0.0, -5.91, 13.96], [0.0, -3.94, 15.37], [1.71, -4.93, 18.28], [0.0, -5.91, 19.68], [0.0, -3.94, 21.09], [1.7, -4.89, 24.0], [0.0, -5.9, 25.38], [-0.0, -3.94, 26.82], [-0.0, -1.98, 6.83], [-1.71, -2.97, 8.24], [8.53, -6.9, 9.64], [0.0, -1.97, 12.55], [-1.71, -2.96, 13.96], [8.53, -6.9, 15.37], [0.0, -1.97, 18.28], [-1.71, -2.96, 19.68], [8.53, -6.9, 21.09], [0.02, -1.95, 24.03], [8.54, -8.85, 25.38], [8.52, -6.9, 26.85], [6.82, -7.89, 6.83], [5.11, -8.88, 8.24], [5.12, -6.9, 9.64], [6.82, -7.88, 12.55], [5.12, -8.87, 13.96], [5.12, -6.9, 15.37], [6.82, -7.88, 18.28], [5.12, -8.87, 19.68], [5.12, -6.9, 21.09], [6.85, -7.86, 23.97], [5.1, -8.85, 25.31], [5.13, -6.88, 26.74], [5.12, -4.93, 6.83], [3.41, -5.92, 8.24], [3.41, -3.94, 9.64], [5.12, -4.93, 12.55], [3.41, -5.91, 13.96], [3.41, -3.94, 15.37], [5.12, -4.93, 18.28], [3.41, -5.91, 19.68], [3.41, -3.94, 21.09], [5.14, -4.89, 23.99], [3.43, -5.88, 25.35], [3.42, -3.96, 26.85], [3.41, -1.98, 6.83], [1.7, -2.97, 8.24], [1.7, -0.99, 9.64], [-1.71, -10.84, 12.55], [1.71, -2.96, 13.96], [1.71, -0.98, 15.37], [-1.71, -10.84, 18.28], [1.71, -2.96, 19.68], [1.71, -0.98, 21.09], [-1.7, -10.82, 24.04], [1.73, -2.94, 25.44], [-3.4, -9.85, 26.89], [-3.41, -7.89, 6.83], [-0.0, -0.01, 8.24], [5.12, -12.81, 9.64], [-3.41, -7.88, 12.55], [0.0, 0.0, 13.96], [5.12, -12.81, 15.37], [-3.41, -7.88, 18.28], [0.0, 0.0, 19.68], [5.12, -12.81, 21.09], [-3.4, -7.89, 24.04], [-5.1, -8.87, 25.46], [5.13, -12.79, 26.86], [8.53, -4.93, 6.83], [6.82, -5.92, 8.24], [6.82, -3.94, 9.64], [3.41, -13.79, 12.55], [6.82, -5.91, 13.96], [6.82, -3.94, 15.37], [3.41, -13.79, 18.28], [6.82, -5.91, 19.68], [6.82, -3.94, 21.09], [3.45, -13.79, 24.02], [6.86, -5.89, 25.39], [1.72, -12.8, 26.85], [1.7, -10.84, 6.83], [5.11, -2.97, 8.24], [-0.0, -9.85, 9.64], [1.71, -10.84, 12.55], [5.12, -2.96, 13.96], [0.0, -9.85, 15.37], [1.71, -10.84, 18.28], [5.12, -2.96, 19.68], [0.0, -9.85, 21.09], [1.71, -10.86, 24.0], [0.02, -11.82, 25.44], [0.03, -9.84, 26.85], [2.36, -3.95, 57.97], [-0.05, -4.18, 56.78], [0.61, -10.92, 56.52], [3.17, -2.55, 55.39], [0.45, -7.27, 55.12], [3.92, -5.19, 54.4], [-2.19, -7.9, 54.08], [-1.34, -10.35, 52.94], [1.06, -6.22, 52.79], [-1.34, -6.41, 51.55], [4.28, -4.6, 50.59], [1.87, -4.8, 49.35], [-0.83, -9.5, 49.17], [5.14, -3.1, 48.07], [2.46, -7.73, 47.8], [2.48, -3.76, 47.02], [-0.19, -8.4, 46.74], [0.66, -10.85, 45.64], [3.07, -6.68, 45.46], [0.66, -6.87, 44.22], [2.87, -3.09, 43.26], [0.47, -3.29, 42.02], [1.18, -9.96, 41.84], [-1.38, -10.45, 40.73], [1.06, -6.22, 40.47], [4.49, -4.22, 39.68], [-1.59, -6.89, 39.41], [-0.74, -9.34, 38.3], [1.66, -5.17, 38.13], [-0.74, -5.36, 36.89], [4.88, -3.55, 35.92], [2.48, -3.76, 34.67], [-0.26, -8.52, 34.57], [0.64, -10.92, 33.41], [3.04, -6.73, 33.13], [3.11, -2.71, 32.35], [0.38, -7.38, 32.1], [1.25, -9.84, 30.95], [3.6, -5.8, 30.73], [1.13, -5.96, 29.64], [5.77, -5.92, 57.97], [3.37, -6.16, 56.78], [4.02, -12.89, 56.52], [6.58, -4.52, 55.39], [3.86, -9.24, 55.12], [7.33, -7.16, 54.4], [1.22, -9.87, 54.08], [2.07, -12.32, 52.94], [4.47, -8.19, 52.79], [2.07, -8.38, 51.55], [7.69, -6.57, 50.59], [5.28, -6.77, 49.35], [2.58, -11.47, 49.17], [8.55, -5.07, 48.07], [5.87, -9.7, 47.8], [5.9, -5.73, 47.02], [3.23, -10.37, 46.74], [4.08, -12.82, 45.64], [6.48, -8.65, 45.46], [4.08, -8.84, 44.22], [6.29, -5.06, 43.26], [3.88, -5.26, 42.02], [4.59, -11.93, 41.84], [2.03, -12.42, 40.73], [4.47, -8.19, 40.47], [7.9, -6.19, 39.68], [1.82, -8.86, 39.41], [2.67, -11.31, 38.3], [5.08, -7.14, 38.13], [2.67, -7.33, 36.89], [8.3, -5.52, 35.92], [5.9, -5.73, 34.67], [3.14, -10.5, 34.62], [4.04, -12.87, 33.42], [6.45, -8.71, 33.12], [6.51, -4.67, 32.36], [3.78, -9.38, 32.1], [4.66, -11.81, 30.96], [6.98, -7.78, 30.71], [4.51, -8.12, 29.65], [-1.05, -1.98, 57.97], [6.78, -8.12, 56.78], [-2.8, -8.95, 56.52], [-0.24, -0.58, 55.39], [-2.97, -5.3, 55.12], [0.5, -3.22, 54.4], [4.63, -11.84, 54.08], [-4.75, -8.38, 52.94], [-2.35, -4.25, 52.79], [5.48, -10.35, 51.55], [0.87, -2.63, 50.59], [-1.54, -2.83, 49.35], [-4.25, -7.53, 49.17], [1.73, -1.13, 48.07], [-0.95, -5.76, 47.8], [-0.93, -1.79, 47.02], [-3.6, -6.43, 46.74], [-2.75, -8.88, 45.64], [-0.34, -4.71, 45.46], [-2.75, -4.9, 44.22], [-0.54, -1.12, 43.26], [7.29, -7.23, 42.02], [-2.24, -7.99, 41.84], [-4.8, -8.48, 40.73], [-2.35, -4.25, 40.47], [1.08, -2.25, 39.68], [5.23, -10.83, 39.41], [-4.15, -7.37, 38.3], [-1.75, -3.2, 38.13], [6.08, -9.3, 36.89], [1.47, -1.58, 35.92], [-0.92, -1.8, 34.67], [-3.68, -6.55, 34.58], [-2.79, -8.95, 33.38], [-0.38, -4.78, 33.22], [-0.32, -0.72, 32.36], [-3.02, -5.43, 32.1], [-2.16, -7.87, 30.95], [0.2, -3.76, 30.86], [-2.18, -4.1, 29.64]], "relaxed_positions_A": [[-0.0, -7.89, 6.83], [-1.71, -8.88, 8.24], [-1.71, -6.9, 9.64], [0.0, -7.88, 12.55], [-1.71, -8.87, 13.96], [-1.71, -6.9, 15.37], [0.0, -7.88, 18.28], [-1.71, -8.87, 19.68], [-1.71, -6.9, 21.09], [-0.02, -7.89, 24.0], [-1.7, -8.87, 25.45], [-1.69, -6.87, 26.85], [-1.71, -4.93, 6.83], [-3.42, -5.92, 8.24], [6.82, -9.85, 9.64], [-1.71, -4.93, 12.55], [-3.41, -5.91, 13.96], [6.82, -9.85, 15.37], [-1.71, -4.93, 18.28], [-3.41, -5.91, 19.68], [6.82, -9.85, 21.09], [-1.71, -4.93, 24.0], [-3.41, -5.91, 25.41], [6.79, -9.82, 26.76], [5.12, -10.84, 6.83], [3.41, -11.83, 8.24], [3.41, -9.85, 9.64], [5.12, -10.84, 12.55], [3.41, -11.82, 13.96], [3.41, -9.85, 15.37], [5.12, -10.84, 18.28], [3.41, -11.82, 19.68], [3.41, -9.85, 21.09], [5.12, -10.87, 23.98], [3.42, -11.82, 25.41], [3.43, -9.84, 26.78], [3.41, -7.89, 6.83], [1.7, -8.88, 8.24], [1.7, -6.9, 9.64], [3.41, -7.88, 12.55], [1.71, -8.87, 13.96], [1.71, -6.9, 15.37], [3.41, -7.88, 18.28], [1.71, -8.87, 19.68], [1.71, -6.9, 21.09], [3.41, -7.88, 23.94], [1.71, -8.88, 25.36], [1.74, -6.91, 26.74], [1.7, -4.93, 6.83], [-0.0, -5.92, 8.24], [-0.0, -3.94, 9.64], [1.71, -4.93, 12.55], [0.0, -5.91, 13.96], [0.0, -3.94, 15.37], [1.71, -4.93, 18.28], [0.0, -5.91, 19.68], [0.0, -3.94, 21.09], [1.71, -4.9, 23.99], [0.01, -5.91, 25.37], [-0.0, -3.95, 26.82], [-0.0, -1.98, 6.83], [-1.71, -2.97, 8.24], [8.53, -6.9, 9.64], [0.0, -1.97, 12.55], [-1.71, -2.96, 13.96], [8.53, -6.9, 15.37], [0.0, -1.97, 18.28], [-1.71, -2.96, 19.68], [8.53, -6.9, 21.09], [0.02, -1.95, 24.03], [8.54, -8.86, 25.37], [8.52, -6.91, 26.84], [6.82, -7.89, 6.83], [5.11, -8.88, 8.24], [5.12, -6.9, 9.64], [6.82, -7.88, 12.55], [5.12, -8.87, 13.96], [5.12, -6.9, 15.37], [6.82, -7.88, 18.28], [5.12, -8.87, 19.68], [5.12, -6.9, 21.09], [6.85, -7.87, 23.96], [5.12, -8.86, 25.3], [5.12, -6.89, 26.74], [5.12, -4.93, 6.83], [3.41, -5.92, 8.24], [3.41, -3.94, 9.64], [5.12, -4.93, 12.55], [3.41, -5.91, 13.96], [3.41, -3.94, 15.37], [5.12, -4.93, 18.28], [3.41, -5.91, 19.68], [3.41, -3.94, 21.09], [5.14, -4.89, 23.99], [3.43, -5.91, 25.35], [3.42, -3.97, 26.84], [3.41, -1.98, 6.83], [1.7, -2.97, 8.24], [1.7, -0.99, 9.64], [-1.71, -10.84, 12.55], [1.71, -2.96, 13.96], [1.71, -0.98, 15.37], [-1.71, -10.84, 18.28], [1.71, -2.96, 19.68], [1.71, -0.98, 21.09], [-1.7, -10.83, 24.04], [1.72, -2.95, 25.44], [-3.4, -9.86, 26.87], [-3.41, -7.89, 6.83], [-0.0, -0.01, 8.24], [5.12, -12.81, 9.64], [-3.41, -7.88, 12.55], [0.0, 0.0, 13.96], [5.12, -12.81, 15.37], [-3.41, -7.88, 18.28], [0.0, 0.0, 19.68], [5.12, -12.81, 21.09], [-3.41, -7.89, 24.04], [-5.11, -8.86, 25.46], [5.13, -12.79, 26.85], [8.53, -4.93, 6.83], [6.82, -5.92, 8.24], [6.82, -3.94, 9.64], [3.41, -13.79, 12.55], [6.82, -5.91, 13.96], [6.82, -3.94, 15.37], [3.41, -13.79, 18.28], [6.82, -5.91, 19.68], [6.82, -3.94, 21.09], [3.44, -13.79, 24.02], [6.83, -5.9, 25.39], [1.72, -12.81, 26.84], [1.7, -10.84, 6.83], [5.11, -2.97, 8.24], [-0.0, -9.85, 9.64], [1.71, -10.84, 12.55], [5.12, -2.96, 13.96], [0.0, -9.85, 15.37], [1.71, -10.84, 18.28], [5.12, -2.96, 19.68], [0.0, -9.85, 21.09], [1.7, -10.86, 24.0], [0.0, -11.82, 25.44], [0.03, -9.85, 26.84], [2.36, -3.95, 57.96], [-0.05, -4.18, 56.76], [0.61, -10.92, 56.5], [3.17, -2.54, 55.37], [0.45, -7.26, 55.11], [3.91, -5.19, 54.38], [-2.19, -7.89, 54.06], [-1.34, -10.35, 52.92], [1.06, -6.21, 52.78], [-1.34, -6.41, 51.54], [4.28, -4.6, 50.57], [1.87, -4.8, 49.34], [-0.83, -9.5, 49.15], [5.14, -3.09, 48.05], [2.46, -7.73, 47.79], [2.48, -3.76, 47.0], [-0.19, -8.39, 46.73], [0.66, -10.85, 45.62], [3.07, -6.68, 45.44], [0.66, -6.87, 44.2], [2.87, -3.09, 43.24], [0.47, -3.29, 42.01], [1.17, -9.96, 41.82], [-1.38, -10.45, 40.72], [1.06, -6.22, 40.45], [4.49, -4.22, 39.67], [-1.59, -6.89, 39.39], [-0.74, -9.34, 38.29], [1.66, -5.17, 38.11], [-0.74, -5.36, 36.87], [4.88, -3.55, 35.91], [2.48, -3.77, 34.66], [-0.27, -8.53, 34.57], [0.63, -10.93, 33.43], [3.04, -6.74, 33.17], [3.1, -2.71, 32.33], [0.38, -7.39, 32.13], [1.26, -9.81, 30.98], [3.61, -5.79, 30.8], [1.15, -5.93, 29.72], [5.77, -5.92, 57.96], [3.37, -6.15, 56.76], [4.02, -12.89, 56.5], [6.58, -4.51, 55.37], [3.86, -9.23, 55.11], [7.33, -7.16, 54.38], [1.22, -9.86, 54.06], [2.07, -12.32, 52.92], [4.47, -8.18, 52.78], [2.07, -8.38, 51.54], [7.69, -6.57, 50.57], [5.28, -6.77, 49.34], [2.58, -11.47, 49.15], [8.55, -5.06, 48.05], [5.87, -9.7, 47.79], [5.9, -5.73, 47.0], [3.22, -10.36, 46.73], [4.08, -12.82, 45.62], [6.48, -8.64, 45.44], [4.08, -8.84, 44.2], [6.29, -5.06, 43.24], [3.88, -5.26, 42.01], [4.59, -11.93, 41.82], [2.03, -12.42, 40.72], [4.47, -8.19, 40.45], [7.9, -6.19, 39.67], [1.82, -8.86, 39.39], [2.67, -11.31, 38.29], [5.08, -7.14, 38.11], [2.67, -7.33, 36.87], [8.29, -5.52, 35.91], [5.89, -5.74, 34.66], [3.12, -10.52, 34.62], [4.03, -12.89, 33.44], [6.45, -8.7, 33.16], [6.51, -4.67, 32.34], [3.78, -9.39, 32.13], [4.68, -11.78, 30.98], [6.98, -7.76, 30.78], [4.51, -8.12, 29.71], [-1.05, -1.98, 57.96], [6.78, -8.12, 56.76], [-2.8, -8.95, 56.5], [-0.24, -0.57, 55.37], [-2.97, -5.29, 55.11], [0.5, -3.22, 54.38], [4.63, -11.83, 54.06], [-4.75, -8.38, 52.92], [-2.35, -4.24, 52.78], [5.48, -10.35, 51.54], [0.87, -2.63, 50.57], [-1.54, -2.83, 49.34], [-4.25, -7.53, 49.15], [1.73, -1.12, 48.05], [-0.95, -5.76, 47.79], [-0.93, -1.79, 47.0], [-3.6, -6.42, 46.73], [-2.75, -8.88, 45.62], [-0.34, -4.7, 45.44], [-2.75, -4.9, 44.2], [-0.54, -1.12, 43.24], [7.29, -7.23, 42.01], [-2.24, -7.99, 41.82], [-4.8, -8.48, 40.72], [-2.35, -4.25, 40.45], [1.08, -2.25, 39.67], [5.23, -10.83, 39.39], [-4.15, -7.37, 38.29], [-1.75, -3.2, 38.11], [6.08, -9.3, 36.87], [1.47, -1.58, 35.91], [-0.93, -1.8, 34.66], [-3.69, -6.57, 34.59], [-2.8, -8.96, 33.4], [-0.39, -4.78, 33.27], [-0.33, -0.72, 32.34], [-3.03, -5.43, 32.13], [-2.15, -7.84, 30.97], [0.21, -3.73, 30.95], [-2.16, -4.08, 29.72]], "largest_force_eV_per_A": 0.032}, "run_times": ["structure search with the learned potential PET-MAD and D3 (264 atoms): 537 s on 16 vCPUs (AMD EPYC).", "r²SCAN+rVV10 potentials and edges of a bulk crystal in our DFT code, 2 runs (3 to 10 atoms): 6 to 9 s each on 16 vCPUs (AMD EPYC, Intel Xeon).", "HSE06 band edges of a bulk crystal in our DFT code, 2 runs (3 to 10 atoms): 12 to 19 s each on 16 vCPUs (AMD EPYC, Intel Xeon).", "r²SCAN+rVV10 relaxation of a slab in our DFT code, 3 runs (120 to 264 atoms): 26 to 805 s each on 16 vCPUs (AMD EPYC).", "r²SCAN+rVV10 single point of a slab in our DFT code, 3 runs (120 to 264 atoms): 27 to 575 s each on 16 vCPUs (AMD EPYC)."]}